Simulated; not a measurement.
{"formula": "YNb6Cl18", "space_group": "R-3", "property": "magnetic ground state among collinear orders", "method": {"name": "r²SCAN+rVV10", "program": "dft", "known_error": "On insulators without a U in our tests, it told rightly whether a magnet has a net moment or is an antiferromagnet in 124 of 135, missed measured ordered moments by 0.4 μB on average, and gave an order to 9 of 22 that really have none. Its competing phases and elements may have used any of our builds. Put on one zero, their energies agreed within 0.13 meV per atom in nine of ten, but about one magnetic run in fifty ended in another state."}, "notes": ["The moments are spins alone, and a site's is that within a sphere whose radius is about 0.4 of its atom's shortest bond.", "A label such as Cl2 counts that element's sites, in the structure's order."], "caution": "Some of these results are doubtful; see the notes after them.", "values": {"magnetic_order": "antiferromagnetic", "kind_of_order_is_decided_in_this_method": false, "net_moment_μB_per_formula_unit": 0.0, "site_moments_μB": {"Nb": [0.07, -0.07], "Cl2": [0.01, -0.01], "Cl3": [0.02, -0.02]}, "list_of_orders": [{"order": "the ground state's order (spins opposed in none of the Nb–Nb pairs at 6.41 Å and all at 7.00 Å)", "energy_meV_per_magnetic_atom": -0.3}, {"order": "spins opposed in 2/3 of the Nb–Nb pairs at 6.41 Å and 2/3 at 7.00 Å", "energy_meV_per_magnetic_atom": -0.2}, {"order": "spins opposed in 2/3 of the Nb–Nb pairs at 6.41 Å and 1/3 at 7.00 Å", "energy_meV_per_magnetic_atom": -0.1}, {"order": "parallel spins", "energy_meV_per_magnetic_atom": 0}]}, "structure": {"cell": {"a": 9.245, "c": 25.33}, "sites": [["Y", "3a", 0, 0, 0], ["Nb", "18f", 0.0403, 0.2009, 0.5476], ["Cl", "18f", 0.0352, 0.2498, 0.9402], ["Cl", "18f", 0.0464, 0.2327, 0.3898], ["Cl", "18f", 0.056, 0.2469, 0.1673]], "relaxed_in": "r²SCAN+rVV10", "starting_structure": "a guess, made by putting other elements into another crystal's structure, and relaxing or resizing it with learned potentials"}, "ground_state": {"method": "r²SCAN+rVV10", "program": "dft", "energy_above_hull_meV_per_atom": 2}, "notes_on_the_results": {"notes": ["By their coarse meshes of k-points, the list's energies can be several meV off.", "The magnetic order is undecided, since the lowest states are too close to rank with confidence. One of them has a net moment of 1.0 μB per formula unit, and the values are for another. Spins are parallel out to 6.53 Å, and opposed in all of the Nb–Nb pairs at 7.00 Å and in all at 7.11 Å. Each spin is spread over several atoms or lies between them. The spin density's absolute value adds up to 1.15 μB per formula unit, and the moments within atomic spheres, without their signs, to 0.62. The state that counts as parallel spins has a net moment of 1.00 μB per formula unit.", "This is the lowest state found from six collinear starts. The list's distances and energies, per Nb, are from rougher runs with fewer k-points, on the structure relaxed from parallel spins. With the full k-points, and relaxed only where that promised a gain, this state lies 0.1 meV per Nb below parallel spins. Relaxing this order promised next to no gain, so its structure is the one to which the parallel start relaxed. The gap depends on the order: in r²SCAN+rVV10 and on the same k-points, another state, with a net moment of 1.0 μB per formula unit, has a gap that is 0.05 eV narrower. The list leaves out the starts that lost their opposed spins, or that were compared only on other k-points. On the structure relaxed from parallel spins, this order lies 0.1 meV per Nb below them with the full k-points, and 0.1 below them with a finer mesh.", "In r²SCAN+rVV10, a gap as narrow as this crystal's is often half the real one, or less."]}}